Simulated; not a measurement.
{"formula": "Rb6InP3", "space_group": "P1", "property": "orbital make-up of the electronic states", "method": {"name": "r²SCAN+rVV10, with Löwdin's projections of the states", "program": "our DFT code", "known_error": "In our tests on 61 crystals, our DFT code and VASP agreed within 0.05 eV on a centre and 1 point on a share nine times in ten, but another choice of orbitals often changes a share by 10 to 60% of itself, and typically moves a centre by 0.1 eV, or by 0.3 for an early metal's d and 0.7 for a metal's p."}, "notes": ["Our DFT code projects the states on free atoms' orbitals, made orthogonal by Löwdin's method, and our own script averages over energy, so counts and shares are approximate.", "A shell's centre is the mean energy of the middle 80% of its filled states, over all its element's atoms, and its marks are the means around their 10% and 90% points. Its count includes its share of the bonds, so a formally empty shell has one too.", "Energies are from the valence-band top, and states are counted down to −17 eV. A shell may have gaps between its marks, so its centre is a mean and needn't be a level. Weight in a distant band can pull a mark far out, and the centre too.", "The shares of the highest filled and the lowest empty state are means over any states that are degenerate with them. Those within 0.3 eV can differ, since a flatter band nearby can outweigh that state.", "These states are calculated without spin–orbit coupling, which would split In 5p and Rb 4p."], "caution": "Some of these results are doubtful; see the notes after them.", "structure": {"cell": {"a": 9.185, "b": 9.174, "c": 10.258, "alpha": 73.08, "beta": 81.73, "gamma": 60.11}, "sites": [["Rb", "1a", 0, 0, 0], ["Rb", "1a", 0.0067, 0.2088, 0.2769], ["Rb", "1a", 0.2476, 0.6132, 0.2791], ["Rb", "1a", 0.2873, 0.3713, 0.0117], ["Rb", "1a", 0.3072, 0.1244, 0.7317], ["Rb", "1a", 0.3743, 0.83, 0.4753], ["Rb", "1a", 0.4122, 0.6839, 0.8311], ["Rb", "1a", 0.6195, 0.2735, 0.5053], ["Rb", "1a", 0.6517, 0.9869, 0.273], ["Rb", "1a", 0.6734, 1.0103, 0.8848], ["Rb", "1a", 0.8965, 0.4756, 0.8638], ["Rb", "1a", 0.9328, 0.5002, 0.4964], ["In", "1a", 0.6325, 0.6505, 0.1352], ["In", "1a", 0.9788, 0.8179, 0.6335], ["P", "1a", 0.0062, 0.0733, 0.6483], ["P", "1a", 0.2402, 0.5285, 0.6434], ["P", "1a", 0.3618, 0.9396, 0.1096], ["P", "1a", 0.6287, 0.3777, 0.1259], ["P", "1a", 0.6861, 0.8498, 0.6221], ["P", "1a", 0.9134, 0.6399, 0.1398]], "relaxed_in": "r²SCAN+rVV10", "starting_structure": "a guess, made by putting other elements into another crystal's structure, and relaxing or resizing it with learned potentials"}, "values": {"filled_shells": {"Rb 4p": {"electrons_per_atom": 6.0, "centre_eV": -11.93, "lower_mark_eV": -12.4, "upper_mark_eV": -11.6}, "In 5s": {"electrons_per_atom": 1.1, "centre_eV": -5.33, "lower_mark_eV": -8.9, "upper_mark_eV": -3.8}, "In 5p": {"electrons_per_atom": 1.9, "centre_eV": null, "lower_mark_eV": null, "upper_mark_eV": -1.0}, "P 3p": {"electrons_per_atom": 4.5, "centre_eV": -0.66, "lower_mark_eV": -2.4, "upper_mark_eV": -0.1}}, "shares_within_0.3_eV_of_the_valence_band_top_percent": {"P 3p": 90, "the rest": 10}, "shares_within_0.3_eV_of_the_conduction_band_bottom_percent": {"P 3p": 12, "In 5p": 4, "In 5s": 2, "the rest": 81}, "shares_of_the_highest_filled_state_percent": {"P 3p": 93, "the rest": 7}, "shares_of_the_lowest_empty_state_percent": {"P 3p": 6, "In 5s": 1, "In 5p": 1, "the rest": 92}}, "ground_state": {"method": "r²SCAN+rVV10", "program": "our DFT code", "energy_above_hull_meV_per_atom": 0, "magnetic_order": "none"}, "notes_on_the_results": {"notes": ["Part of In 5p lies far down, among the s bands, which pull its lower mark down to −9.0 eV, and can pull its centre too, which comes out at −3.29 eV, so neither is given as a value.", "The highest energy at which Rb 4p holds most of the states is −11.45 eV, and the next band begins 2.35 eV above that.", "The rest of the states lies in shells that aren't named, such as most elements' outer s, or in no orbital, as between the atoms. At the conduction-band bottom it is so large that the named shells are a poor description. Most metals' empty p shells aren't projected on, so their neighbours' counts and shares take in part of that weight.", "The remaining notes are on the crystal's structure and ground state.", "At its size, the gap in r²SCAN+rVV10 is typically 20 to 40% too narrow, by our tests, and can be under half the real one."]}, "run_times": {"this_property": ["Our DFT code, r²SCAN+rVV10 single point with density of states (20 atoms, 48 k-points, 336-point k-mesh for the density of states): 3.0 min on 16 vCPUs (AMD EPYC)."]}}